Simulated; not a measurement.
{"property": "segregation of a dopant, solute or vacancy to a planar fault", "host": "C", "host_structure": "diamond-cubic", "fault": "intrinsic stacking fault on (1 1 1)", "guest": "Hf on a site of C, neutral", "series": ["Guests on sites of C at the intrinsic stacking fault on (1 1 1) in diamond-cubic C"], "definition": "A segregation energy is that of the cell with the guest at a site, less that with it at the reference, 10.6 Å from the fault's middle. A negative one means that the fault binds the guest. The record is for this charge alone, which needn't be the stable one.", "method": "r²SCAN in VASP 6.6.1, with plane waves and PAW, in a fixed periodic cell of 264 sites, in which the faults lie 23 Å apart and the guest 8.7 Å from its images. The learned potential PET-MAD, which knows no charge, relaxed 24 starts, with the guest or its neighbours pushed off each site. r²SCAN relaxed every atom, from each ideal site, shaken and without symmetry. It took the PAW files C and Hf_sv_GW, and our own optimiser moved the atoms. Any Bader charges are critic2's, on VASP's grid, and any moments are within the PAW spheres. The plane waves had a cutoff of 500 eV, with Gaussian smearing of 0.01 eV, and energies are taken to zero width. The k-mesh was 3×3×1, shifted off Γ. Each final structure was run with and without spin, unless it had closed shells and a gap of over 0.4 eV, and the lower state kept. HSE06 and PBEsol repeated the main sites as single points on r²SCAN's structures, at 500 and 500 eV. The structures were scaled by 0.998 for PBEsol, which brings the pure host to that functional's own volume. HSE06 began from r²SCAN's spin, at the one k-point (¼, ¼, ¼) and with a coarser grid for the orbitals, and its energies add r²SCAN's change from those to its own mesh and grid. There is no spin–orbit coupling, and no vibration or temperature. Neighbours are listed out to 1.88 Å, or to 1.22 times the nearest one's distance if that is more. The clean fault's and the perfect crystal's values are from smaller cells, with their own meshes and cutoffs.", "known_errors": "No segregation energy has been checked against a measurement. Wider or longer cells moved ten guests' energies by 0.003 eV (3%) on average, and at most by 0.019. A search with about three times the starts, and harder shakes, changed one of 32 cases drawn at random by over 0.01 eV: an interstitial H, by 0.08. None of those guests had a lone pair. Any checks and tests that are quoted were made in another program, our DFT code, on like cells. On 33 cases in semiconductors, the two programs' segregation energies differed on average by 0.005 eV (2%) in r²SCAN and 0.004 (2%) in HSE06, and at most by 0.04 of 1.5 eV.", "segregation_energy_on_the_site_nearest_the_fault's_middle_eV": {"r2SCAN": -1.038, "HSE06": -1.023, "PBEsol": -0.975}, "agreement": "The methods agree on the sign. They span 0.063, or 6% of their mean size.", "sites": [{"height_ang": -0.26, "segregation_energy_eV": {"r2SCAN": -1.038, "HSE06": -1.023, "PBEsol": -0.975}, "r2SCAN": {"without_the_guest": {"stacking": "hexagonal", "neighbours_ang": "3 C at 1.545, 1 C at 1.564"}, "neighbours_ang": "1 C at 1.927, 3 C at 1.933", "move_off_the_site_ang": 0.01, "bader_charge_e": 1.8, "gap_on_a_mesh_that_misses_the_band_edges_eV": 3.66}}, {"height_ang": -1.82, "segregation_energy_eV": {"r2SCAN": -0.14, "HSE06": -0.145, "PBEsol": -0.111}, "r2SCAN": {"without_the_guest": {"stacking": "hexagonal", "neighbours_ang": "3 C at 1.543, 1 C at 1.564"}, "neighbours_ang": "1 C at 1.894, 3 C at 1.920", "move_off_the_site_ang": 0.04, "bader_charge_e": 1.8, "gap_on_a_mesh_that_misses_the_band_edges_eV": 3.86}}, {"height_ang": -2.34, "segregation_energy_eV": {"r2SCAN": -0.735}, "r2SCAN": {"without_the_guest": {"stacking": "cubic", "neighbours_ang": "4 C at 1.542"}, "neighbours_ang": "3 C at 1.927, 1 C at 1.947", "move_off_the_site_ang": 0.07, "bader_charge_e": 1.8, "gap_on_a_mesh_that_misses_the_band_edges_eV": 3.46}}, {"height_ang": -3.88, "segregation_energy_eV": {"r2SCAN": 0.243}, "r2SCAN": {"without_the_guest": {"stacking": "cubic", "neighbours_ang": "4 C at 1.541"}, "neighbours_ang": "4 C at 1.912", "move_off_the_site_ang": 0.03, "bader_charge_e": 1.8, "gap_on_a_mesh_that_misses_the_band_edges_eV": 3.68}}, {"height_ang": -10.05, "segregation_energy_eV": {"r2SCAN": 0.0}, "r2SCAN": {"without_the_guest": {"stacking": "cubic", "neighbours_ang": "4 C at 1.542"}, "neighbours_ang": "1 C at 1.912, 3 C at 1.919", "move_off_the_site_ang": 0.04, "bader_charge_e": 1.8, "gap_on_a_mesh_that_misses_the_band_edges_eV": 3.67}}, {"height_ang": 10.57, "role": "the reference", "stands_at_eV": 0.0, "r2SCAN": {"without_the_guest": {"stacking": "cubic", "neighbours_ang": "4 C at 1.542"}, "neighbours_ang": "1 C at 1.912, 3 C at 1.919", "move_off_the_site_ang": 0.04, "bader_charge_e": 1.8, "gap_on_a_mesh_that_misses_the_band_edges_eV": 3.67}}], "change_in_the_fault's_energy_for_each_percent_of_those_sites_mJ_per_m2": {"about": "It's an estimate for dilute guests spread at random, with no segregation. One part sums the energies on the 8 atomic planes of C nearest the fault, and is uncertain by about 1.2, from the reference alone. The other is from the fault's own stress, as each per cent changes the lattice by +0.971%, taken as alike along all axes.", "r2SCAN": -41.3, "its_parts": {"from_the_sites": -97.5, "from_the_lattice": 56.2}}, "relaxation_volume_at_the_reference_from_the_cell's_pressure_r2SCAN_ang3": 16.5, "clean_fault_r2SCAN": {"energy_mJ_per_m2": 287, "expansion_along_the_normal_ang": 0.058, "volume_for_each_site_ang3": 5.66}, "perfect_crystal_r2SCAN": {"space_group": "Fd-3m (227)", "unstrained_cell_to_which_the_indices_refer": {"a_ang": 3.561, "b_ang": 3.561, "c_ang": 3.561, "alpha": 90.0, "beta": 90.0, "gamma": 90.0}, "bulk_modulus_at_fixed_shape_and_sites_GPa": 452, "unstrained_gap_on_its_own_denser_mesh_eV": 4.36}, "structures_r2SCAN": {"about": "The atoms are those nearest the guest, in Å from it, with z along the fault's normal.", "cell_ang": [[7.554, -4.361, 0.0], [0.0, 8.722, 0.0], [0.0, 0.0, 22.672]], "at_a_height_of_-0.26_ang": ["Hf 0.000 0.000 0.000", "C 0.000 0.000 -1.927", "C 1.572 0.908 0.663", "C 0.000 -1.816 0.664", "C -1.572 0.908 0.664", "C 0.000 0.000 2.586", "C 1.316 2.227 0.015", "C 2.586 0.027 0.015", "C -1.270 -2.253 0.015", "C 1.270 -2.253 0.015", "C -2.586 0.027 0.015", "C -1.316 2.226 0.015", "C 1.328 0.767 2.126", "C 0.000 -1.533 2.127", "C -1.328 0.767 2.127", "C 1.280 0.739 -2.168", "C 0.000 -1.477 -2.168", "C -1.280 0.739 -2.168"], "at_the_reference": ["Hf 0.000 0.000 0.000", "C 0.000 0.000 1.912", "C 1.549 0.894 -0.695", "C 0.000 -1.789 -0.695", "C -1.549 0.894 -0.695", "C -1.277 -0.737 2.110", "C 1.277 -0.737 2.110", "C 0.000 1.474 2.110", "C 1.310 2.222 -0.061", "C 2.580 0.023 -0.061", "C 1.269 -2.246 -0.061", "C -1.310 2.222 -0.061", "C -1.270 -2.246 -0.061", "C -2.580 0.023 -0.061", "C 1.311 0.757 -2.159", "C -1.310 0.756 -2.159", "C 0.000 -1.514 -2.159"]}, "run_times": ["r²SCAN relaxation of the perfect crystal, in VASP (2 atoms): 87 s on 16 vCPUs (AMD EPYC).", "r²SCAN relaxation of a fault, with single points of it and of the perfect crystal, in VASP (22 atoms): 213 s on 32 vCPUs (AMD EPYC).", "a search of a guest's sites and forms on the learned potential PET-MAD (264 atoms): 396 s on 16 vCPUs (AMD EPYC).", "r²SCAN runs of the wide cell without a guest, in VASP, 2 runs (264 atoms): 988 to 15,160 s each on 32 vCPUs (AMD EPYC).", "r²SCAN relaxation and single point of a guest at one site, in VASP, 6 runs (264 atoms): 6,463 to 18,419 s each on 32 vCPUs (AMD EPYC, Intel Xeon).", "HSE06 single points on r²SCAN's structures, in VASP, 3 runs (264 atoms): 1,808 to 2,284 s each on 32 vCPUs (AMD EPYC).", "PBEsol search for the perfect crystal's volume, in VASP (2 atoms): 15 s on 16 vCPUs (AMD EPYC).", "PBEsol single points on r²SCAN's structures, in VASP, 3 runs (264 atoms): 418 to 787 s each on 32 vCPUs (AMD EPYC, Intel Xeon)."]}